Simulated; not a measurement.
{"series": "Mg clusters on bare AlN(10-10)", "what_changes": "the number of atoms", "about": "These values are gathered from the members' own records, and the series may have further members that aren't given here. A pair of members is compared in the methods that have both. The methods disagree on it if two put it in opposite orders, each by more than any stated margin, and it's otherwise too close to tell if one is within that margin. Signs are counted likewise. A percentage is null where the mean size is within the margin. Agreement between methods doesn't show that they're right.", "quantities": [{"quantity": "binding of the last atom, against a lone adatom, in eV", "methods_and_checks": ["Slab DFT in our DFT code, on the lowest flat and heaped clusters that a search with learned potentials and DFT found. Each semilocal method relaxed those, and any hybrid's or VASP's values are single points. A positive binding is a gain. One that breaks or much stretches a bond of the slab counts as reacted, and is used only where no other was found, or where most clusters react. A cluster is heaped if an atom sits on top of others, or stands over 1.2 Å above one and clearly further from the slab, so an upright one counts. Any other is called flat, and can be tilted, puckered or even three-dimensional. Either may be a saddle. This method missed our own marks against measurements. In r²SCAN+rVV10, dimers' binding on metals had a median error of 47% (0.09 eV; always guessing the measured median gives 34%), too strong in 6 of 14, with the right sign in 10 of 11 changes over 0.1 eV. Lone atoms' binding, nearly all on metals, had a median error of 26% (0.53 eV; always guessing the measured median gives 15%), too strong in 21 of 26, with the right sign in 48 of 62 changes over 0.1 eV. Whether the flat cluster of six is the lower gave the observed wetting in 50 of 59 pairs, and wrongly said 'wets' in 9 and 'does not wet' in 0, while guessing that metals alone are wetted gets 50. No nitride, silica or passivated face was among these. The search can miss a form's lowest cluster, and the slab, its mesh or a sheet's cell can be too small. A search of twice the effort from another seed, on 25 random pairs whose surface mostly stays intact, ended over 0.1 eV lower for 8 of 129 structures and as much higher for 1 (by at most 1.2 eV, or 11% of that one's binding against free atoms). It found 6 forms that the first hadn't, and missed 3. With a denser mesh (and a metal one layer thicker) or a wider sheet, the binding per atom of 12 clusters of four against free atoms moved by at most 0.09 eV (2%). Heaped less flat moved by at most 0.11 eV (10% of its mean size), but for one case whose new search missed the lowest heap, by 2.0 eV."], "members": [{"member": "2 atoms", "note": "Its own record lists doubts.", "r²SCAN+rVV10": 0.2, "PBEsol": 0.0, "HSE06+D3(BJ)": -0.03}, {"member": "3 atoms", "note": "Its own record lists doubts.", "r²SCAN+rVV10": -0.01, "PBEsol": 0.07}, {"member": "4 atoms", "note": "Its flat form's atoms differ in height by 1.1 Å, so that form isn't a level layer. Its own record lists doubts.", "r²SCAN+rVV10": 0.7, "PBEsol": 0.72, "rev-vdW-DF2": 0.38}], "agreement": {"margin": 0.05, "all methods": {"on_each_member's_sign": {"agree": 1, "disagree": 0, "too_close_to_tell": 2}, "on_each_pair's_order": {"agree": 2, "disagree": 1}}, "PBEsol against r²SCAN+rVV10": {"on_each_member's_sign": {"agree": 1, "disagree": 0, "too_close_to_tell": 2}, "on_each_pair's_order": {"agree": 2, "disagree": 1}, "mean_difference": -0.0333, "mean_absolute_difference_as_percent_of_the_mean_size": 33.0, "mean_absolute_difference_in_changes_between_members_as_percent_of_their_mean_size": 39.4}}}, {"quantity": "energy per atom over the bulk metal, in eV", "methods_and_checks": ["Slab DFT in our DFT code, on the lowest flat and heaped clusters that a search with learned potentials and DFT found. Each semilocal method relaxed those, and any hybrid's or VASP's values are single points. A positive binding is a gain. One that breaks or much stretches a bond of the slab counts as reacted, and is used only where no other was found, or where most clusters react. A cluster is heaped if an atom sits on top of others, or stands over 1.2 Å above one and clearly further from the slab, so an upright one counts. Any other is called flat, and can be tilted, puckered or even three-dimensional. Either may be a saddle. This method missed our own marks against measurements. In r²SCAN+rVV10, dimers' binding on metals had a median error of 47% (0.09 eV; always guessing the measured median gives 34%), too strong in 6 of 14, with the right sign in 10 of 11 changes over 0.1 eV. Lone atoms' binding, nearly all on metals, had a median error of 26% (0.53 eV; always guessing the measured median gives 15%), too strong in 21 of 26, with the right sign in 48 of 62 changes over 0.1 eV. Whether the flat cluster of six is the lower gave the observed wetting in 50 of 59 pairs, and wrongly said 'wets' in 9 and 'does not wet' in 0, while guessing that metals alone are wetted gets 50. No nitride, silica or passivated face was among these. The search can miss a form's lowest cluster, and the slab, its mesh or a sheet's cell can be too small. A search of twice the effort from another seed, on 25 random pairs whose surface mostly stays intact, ended over 0.1 eV lower for 8 of 129 structures and as much higher for 1 (by at most 1.2 eV, or 11% of that one's binding against free atoms). It found 6 forms that the first hadn't, and missed 3. With a denser mesh (and a metal one layer thicker) or a wider sheet, the binding per atom of 12 clusters of four against free atoms moved by at most 0.09 eV (2%). Heaped less flat moved by at most 0.11 eV (10% of its mean size), but for one case whose new search missed the lowest heap, by 2.0 eV."], "members": [{"member": "2 atoms", "note": "Its own record lists doubts.", "r²SCAN+rVV10": 0.18, "PBEsol": 0.28}, {"member": "3 atoms", "note": "Its own record lists doubts.", "r²SCAN+rVV10": 0.22, "PBEsol": 0.26, "rev-vdW-DF2": 0.07}, {"member": "4 atoms", "note": "Its flat form's atoms differ in height by 1.1 Å, so that form isn't a level layer. Its own record lists doubts.", "r²SCAN+rVV10": 0.06, "PBEsol": 0.08, "rev-vdW-DF2": -0.03}], "agreement": {"margin": 0.04, "all methods": {"on_each_member's_sign": {"agree": 2, "disagree": 0, "too_close_to_tell": 1}, "on_each_pair's_order": {"agree": 2, "disagree": 0, "too_close_to_tell": 1}}, "PBEsol against r²SCAN+rVV10": {"on_each_member's_sign": {"agree": 3, "disagree": 0}, "on_each_pair's_order": {"agree": 2, "disagree": 0, "too_close_to_tell": 1}, "mean_difference": 0.0533, "mean_absolute_difference_as_percent_of_the_mean_size": 34.8, "mean_absolute_difference_in_changes_between_members_as_percent_of_their_mean_size": 50.0}, "rev-vdW-DF2 against r²SCAN+rVV10": {"on_each_member's_sign": {"agree": 1, "disagree": 0, "too_close_to_tell": 1}, "on_each_pair's_order": {"agree": 1, "disagree": 0}, "mean_difference": -0.12, "mean_absolute_difference_as_percent_of_the_mean_size": 85.7, "mean_absolute_difference_in_changes_between_members_as_percent_of_their_mean_size": 37.5}}}]}